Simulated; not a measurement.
{"reaction": "Rh(Me-amd)(CO) + PH3 → RhH(Me-amd)(PH2)(CO)", "what": "Oxidative addition in the gas: the metal inserts into the P–H bond of PH3.", "abbreviations": {"Me-amd": "N,N'-dimethylacetamidinate, C4H9N2"}, "about": "One reaction of two uncharged molecules in the gas. The first is a precursor for atomic layer or chemical vapour deposition, a fragment of one or the product of its earlier exchanges, and the other a co-reactant, etchant, by-product or radical that it may meet. Such reactions run where doses overlap, and are only analogues of those on a surface. The reaction was listed by rule, so the same pair may react faster in another way, and its molecules may never have been made. Each is taken as a monomer, though some, such as BH3 and many of Al's, dimerise. Formulas show which atoms are joined, and no multiple bonds.", "method": {"program": "PySCF 2.15.1, in Gaussian basis sets with density fitting. Elements beyond Kr have scalar-relativistic core potentials, and lighter ones no relativity.", "search": "The learned potential OrbMol-v2 searched each molecule's shapes, conformers and spins. It sought the path from random guesses with the bonds half made, and by drawing the free molecules together, and followed each saddle down on both sides. Isomers of one complex are taken to interconvert freely.", "structures": "The lowest few forms of each molecule and the lowest path's saddles were relaxed in ωB97X-D3(BJ), in def2-TZVP with def2-SVP on C and H. So were that path's intermediates, and the reactants' complex and the deepest one where the potential binds them by over 34 kJ/mol, in one whole spin. That functional also gave the harmonic vibrations (by finite differences), the dipoles, the Mayer bond orders and the Hirshfeld charges, whose free atoms are spherical, spin-restricted Hartree–Fock ones.", "energies": "Single points on those structures in def2-TZVPD, with no counterpoise correction. ωB97M-V is the main method, and each molecule has the spin that is lowest in it. Open shells are unrestricted, and so is a singlet saddle, pair's complex or molecule with a partly filled d shell, where ωB97X-D3(BJ) finds that lower. Those states were tested for stability only in that functional, from which the others start. The d⁰ molecules of Cr, Ru and Os were tested too, unless a doubt says otherwise, but are taken as open shells only where all four functionals prefer that by 8 kJ/mol or more, since exact exchange favours it. Other singlet molecules are restricted and untested. r²SCAN has no exact exchange, and usually puts barriers too low. Spin–orbit coupling is left out, but for the levels of free O, OH and halogen atoms, which are from separate first-order PBE0 runs in our DFT code.", "thermal_terms": "Ideal gases at 1 bar, of rigid rotors with unscaled harmonic vibrations, each in one conformer. The entropy of modes under about 100 cm⁻¹ is damped by Grimme's formula. All the methods share these terms.", "rates": "Transition-state theory from the free reactants over each saddle, with Eckart's tunnelling. That is in series with their meeting, as hard spheres 5 Å across, and with the products' parting, by detailed balance with such a meeting (or for a single product, with its falling apart at kT/h). They're forward rates, in the limit of high pressure, with any complex in a steady state. An error of 10 kJ/mol changes one eightfold at 300 °C. The shared entropies' error can be tenfold too, and isn't in the spread."}, "known_errors": ["Against measurements on small molecules, ωB97M-V missed three of our five marks. Its reaction enthalpies are off by 7 kJ/mol on average (8%) in 27 cases with no transition metal, which passed, and by 20 (24%) in 14 with one, which missed. Its 16 rates of abstraction are off threefold on average, which passed. Its 12 other rates are off twentyfold, and their changes between like cases by 106%, which missed. The worst are its only two of transition metals: Ti(NMe2)4 with NH3 is ten million times too slow, for no known reason, and Fe(CO)4 with H2, which changes spin, 20,000 times too fast. Its 20 activation energies are off by 7 kJ/mol (42%), which missed. In that order CCSD(T), which lacks that Ti case, is off by 6%, 16%, elevenfold, eightfold and 21%. Four more cases have no calculated rate. Nearly all the rates are of silanes and germanes, and none is of Mo, W, Ru, Rh or Ir, nor of an exchange between centres, a silylation, an addition to an oxo or a transfer of O.", "In 47 random cases with a rate, most of them small, a separate search from other random starts gave one over ten times higher in 1 (2%), by 300,000 times, and over ten times lower in 2.", "DFT refines only the potential's lowest saddle for a stage, unless that fails. "], "molecules": {"Rh(Me-amd)(CO)": {"spin": "singlet", "charges_e": ["Rh +0.21"], "dipole_D": 3.71, "symmetry_number": 1}, "PH3": {"spin": "singlet", "reacting_bonds": ["P–H 1.42 Å, order 0.98"], "charges_e": ["P +0.02"], "dipole_D": 0.72, "symmetry_number": 3}, "RhH(Me-amd)(PH2)(CO)": {"spin": "singlet", "reacting_bonds": ["Rh–P 2.32 Å, order 0.78", "Rh–H 1.60 Å, order 0.56"], "charges_e": ["Rh +0.23"], "dipole_D": 3.68, "symmetry_number": 1}}, "the_parted_bond_in_the_product": "P–H 1.73 Å, order 0.47", "reaction_enthalpy_at_298_K_kJ_mol": {"ωB97M-V": -119.7, "PW6B95-D3(BJ)": -121.0, "PBE0-D3(BJ)": -136.8, "r²SCAN-D4": -151.7, "range": "32.0 kJ/mol, 24% of their mean size", "signs": "agree"}, "of_which_zero_point_kJ_mol": 6.5, "reaction_entropy_at_298_K_J_mol_K": -157.7, "ωB97M-V_reaction_free_energy_at_1_bar_kJ_mol": {"100 °C": -60.6, "200 °C": -44.5, "300 °C": -28.6, "400 °C": -12.9}, "paths": [{"whole_spin": "singlet", "tries": 88, "path": "The lowest found. A lower one may exist.", "stages": [{"no_barrier": "On the potential the free reactants can fall together into the product with no barrier. ωB97X-D3(BJ) single points at 22 places on that approach, from +4 to -136 kJ/mol over those molecules in their lowest spins, show none over 4 kJ/mol, though one between two of them wouldn't show, and that functional and basis tend to bind more than ωB97M-V does."}], "lowest_complexes_found": [{"what": "the reactants' complex", "enthalpy_over_the_free_reactants_at_298_K_kJ_mol": {"ωB97M-V": -171.0, "PW6B95-D3(BJ)": -171.5, "PBE0-D3(BJ)": -186.3, "r²SCAN-D4": -195.1, "range": "24.1 kJ/mol, 13% of their mean size", "signs": "agree"}, "entropy_at_298_K_J_mol_K": -155.1, "parting": ["P–H 1.41 Å, order 0.94"], "forming": ["Rh–P 2.21 Å, order 0.91", "Rh–H 3.12 Å, order 0.00"], "charge_on_the_first_reactants_atoms_e": -0.14}]}], "rates": {"no_saddle": "The methods enter only by the reaction's free energy, so their agreement says nothing of the rate's error.", "°C": [100, 200, 300, 400], "log10_rate_constant_cm3_per_molecule_and_s": {"hard spheres": [-9.4, -9.3, -9.3, -9.3]}, "ωB97M-V_log10_chance_per_collision": [0.0, 0.0, 0.0, 0.0], "ωB97M-V_limited_at_300_°C_by": "the reactants' meeting, so this is only a ceiling, and the need to line up can make the real rate far lower"}, "doubts": ["A single product has to lose its energy in collisions, so at a reactor's low pressure the rate can be far lower, or the product may fall apart in another way."], "notes_on_the_results": {"doubts": ["In the product the parted bond is only 0.31 Å longer than it was, so some of it remains, as a bridge or as in a σ complex."]}, "run_times": ["search over shapes, conformers and spins, with the learned potential OrbMol-v2, 3 runs (4 to 22 atoms): 14 to 186 s each on 4 vCPUs (AMD EPYC, Intel Xeon).", "ωB97X-D3(BJ) relaxations and vibrations, and single points in four functionals, in PySCF (18 atoms): 2,462 s on 8 vCPUs (AMD EPYC).", "ωB97X-D3(BJ) relaxations and vibrations, and single points in four functionals, in PySCF (4 atoms): 21 s on 4 vCPUs (AMD EPYC).", "ωB97X-D3(BJ) relaxations and vibrations, and single points in four functionals, in PySCF (22 atoms): 2,156 s on 16 vCPUs (AMD EPYC).", "search for a reaction's path, with the learned potential OrbMol-v2 (22 atoms): 689 s on 16 vCPUs (AMD EPYC).", "ωB97X-D3(BJ) single points along a path, in PySCF (22 atoms): 1,608 s on 16 vCPUs (AMD EPYC).", "ωB97X-D3(BJ) relaxation of a complex, its vibrations, and single points in four functionals, in PySCF (22 atoms): 3,089 s on 16 vCPUs (Intel Xeon)."]}